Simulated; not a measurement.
{"formula": "Y6Zn23C", "space_group": "Fm-3m", "property": "Bader charges", "method": {"name": "r²SCAN, with Bader's analysis of the density", "program": "our DFT code", "known_error": "In our tests on over 100 crystals, our DFT code's and VASP's mean charges of an element differed by 0.01 e in the median, and by about 0.3 e at most, in perchlorates, where our DFT code's match a calculation with all the electrons."}, "notes": ["Sites are numbered by element in the order of the structure's list, and are given only where an element's atoms differ by 0.05 e or more.", "A Bader charge is not an oxidation state: in a salt it's usually smaller, and in an alloy it also counts how the atoms share the space.", "Our own script averages the atoms' charges, and gives any maximum of the density on a bond between two like atoms of a non-metal or metalloid to those atoms.", "Electrons between the atoms, as in an electride, count as an atom's unless the density has a maximum there."], "structure": {"cell": {"a": 12.544}, "sites": [["Y", "24e", 0.3027, 0, 0], ["Zn", "4a", 0, 0, 0], ["Zn", "24d", 0, 0.25, 0.25], ["Zn", "32f", 0.1229, 0.1229, 0.1229], ["Zn", "32f", 0.3266, 0.3266, 0.3266], ["C", "4b", 0.5, 0.5, 0.5]], "relaxed_in": "r²SCAN", "starting_structure": "a guess, made by putting other elements into another crystal's structure, and relaxing or resizing it with learned potentials"}, "values": {"mean_charges_e": {"Y": 1.63, "Zn": -0.33, "C": -2.25}, "charges_of_unlike_sites_e": {"Zn1": -0.08, "Zn2": -0.42, "Zn3": -0.18, "Zn4": -0.43}, "mean_basin_volumes_Å3": {"Y": 15.5, "Zn": 16.6, "C": 18.4}}, "ground_state": {"method": "r²SCAN", "program": "our DFT code", "energy_above_hull_meV_per_atom": 0, "magnetic_order": "none"}, "run_times": {"this_property": ["Our DFT code, r²SCAN single point with Bader charges (30 atoms, 6×6×6 k-mesh): 31 s on 16 vCPUs (Intel Xeon)."]}}